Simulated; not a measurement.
{"material": "I4/mmm Ba₃In₂O₆(001) on P4₂/nmc ZrO₂(001)", "family": "junctions of semiconductors and insulators", "design": {"substrate": "ZrO2 P4_2/nmc", "film": "Ba3In2O6", "fit": 1}, "method": "One abrupt interface between two stoichiometric slabs in vacuum, at 0 K, with the film strained to the substrate. Indices are on the axes of each space group's standard setting. Each crystal was relaxed beforehand in r²SCAN+rVV10 in VASP. The learned potential PET-MAD ranked its faces and endings, and with D3 chose the arrangement, and but for magnetic metals and some other magnets set the film's thinning and inner displacements and each slab's far face, which DFT holds as they are. r²SCAN+rVV10 in our DFT code (PAW, 480 eV, dipole correction) relaxed up to 6 Å on each side of the interface, and the same atoms of each slab alone, for up to three pairs of endings. The values are those of the pair with the highest work of separation less the cost of its two cuts, which is the potential's less what the bare slabs gain in DFT. Band edges are those of the unstrained bulk crystals in HSE06, plus any spin–orbit shift from r²SCAN in VASP, lined up by the atoms' potentials in each slab's middle, and followed to the interface along any field there.", "check_against_measurements": {"summary": "The valence offsets were compared with published measurements on 103 pairs, whatever face was measured, and the conduction offsets on 40, many of them derived from measured gaps. They were 0.91 and 0.93 eV off (root mean square). Half of the valence offsets were within 0.38 eV, but 19 missed by over 1 eV, and the worst by 3.9 eV. Sorted afterwards, those with a face that is said to be made neutral by a partly filled plane, or with a warning of a field, did no better than predicting no change, and those with a gap of over 6 eV were about 1.2 eV off. The work and the dipole are unchecked. About a fifth of the library was added after this comparison: most of its magnets, ordered alloys and semimetals, every crystal of over 24 atoms, and those with Pr, Nd or a noble gas.", "properties": {"valence offset": {"bar": "missed, with a mean error in a change of 0.92 eV, against a bar of 0.35 and 1.76 for predicting no change", "least_change_taken_as_resolved": "0.95 eV"}, "conduction offset": {"bar": "missed, with a mean error in a change of 0.70 eV, against a bar of 0.35 and 1.42 for predicting no change", "least_change_taken_as_resolved": "0.95 eV"}}}, "known_limit": "Our DFT code often warns that a k-mesh, which is shifted off Γ, lacks the crystal's symmetry. For 107 bulk crystals with that warning, the HSE06 gaps were within 0.1 eV of VASP's. Its effect on the slabs is untested.", "warnings": ["Nothing tests how far the two crystals would react in time, or whether this interface could be grown. Other faces, endings or oxygen contents can give very different values."], "caution": "Some of these results are doubtful; see the notes after them.", "substrate": {"formula": "ZrO2", "space_group": "P4_2/nmc", "lattice_lengths_A": [3.596, 3.596, 5.201], "face": "(001)", "cells_in_the_ending": 1, "outer_planes_before_relaxing": "O, Zr at 1.0 Å, O at 2.1 Å, O at 2.6 Å", "on_the_relaxed_bare_face": "each element's outermost atom lies at a depth of 0.0 Å for O and 0.9 Å for Zr", "hse06_gap_eV": 5.69, "r2scan_rvv10_gap_without_spin_orbit_coupling_eV": 4.58, "spin_orbit_coupling_included": true, "bare_ionisation_energy_eV": 8.9, "bare_electron_affinity_eV": 3.2}, "film": {"formula": "Ba3In2O6", "space_group": "I4/mmm", "lattice_lengths_A": [4.193, 4.193, 21.545], "face": "(001)", "cells_in_the_ending": 1, "outer_planes_before_relaxing": "O, Ba at 0.3 Å, In at 2.1 Å, O₂ at 2.5 Å", "on_the_relaxed_bare_face": "each element's outermost atom lies at a depth of 0.0 Å for O, 0.3 Å for Ba and 2.1 Å for In", "note": "The lattice lengths are the unstrained crystal's, and the bare levels the strained film's.", "hse06_gap_eV": 2.12, "r2scan_rvv10_gap_without_spin_orbit_coupling_eV": 1.33, "spin_orbit_coupling_included": true, "bare_ionisation_energy_eV": 4.66, "bare_electron_affinity_eV": 2.54}, "fit": "4 cells of Ba₃In₂O₆(001) on 5 of ZrO₂(001), with [100] along [120], in 64.7 Å² and 237 atoms; the film is strained by −4.1% and −4.1% in the plane and +3.4% along its normal", "values": {"valence_offset_eV": 1.63, "conduction_offset_eV": -1.95, "work_of_separation_J_per_m2": 1.19, "shortest_distance_across_A": 1.89, "interface_dipole_eV": -2.61, "alignment": "straddling (type I), with the lower conduction edge in Ba₃In₂O₆ and the higher valence edge in Ba₃In₂O₆"}, "standard_errors": {}, "definitions": {"valence_offset_eV": "The film's valence edge less the substrate's.", "conduction_offset_eV": "The film's conduction edge less the substrate's.", "work_of_separation_J_per_m2": "The energy to part the interface into two relaxed slabs, with the film still strained.", "shortest_distance_across_A": "The shortest distance between an atom of the substrate and one of the film.", "interface_dipole_eV": "How far joining raises the film's levels against the substrate's, from where a common vacuum level puts them."}, "search": ["the learned potential PET-MAD, with D3's dispersion, relaxed 32 placings, and has a work of separation of 1.21 J/m² for this one", "ZrO₂ ends, before relaxing and in one cell of its face, in O, Zr at 1.0 Å, O at 2.1 Å, O at 2.6 Å", "Ba₃In₂O₆ ends, before relaxing and in one cell of its face, in O, Ba at 0.3 Å, In at 2.1 Å, O₂ at 2.5 Å"], "other_endings": [], "bonding": "shortest distance across 1.89 Å (O–Zr, the film's atom first); contacts within 1.17 times their covalent radii and 0.7 Å of both atoms' shortest: O–Zr 3.1 per nm² at 1.89–2.07 Å, Ba–O 9.3 per nm² at 2.59–2.73 Å", "structure": {"cell_A": [[3.596, 7.192, 0.0], [-7.192, 3.596, 0.0], [0.0, 0.0, 64.8]], "symbols": "O Zr O O Zr O O Zr O O Zr O O Zr O O Zr O O Zr O O Zr O O Zr O O Zr O O Zr O O Zr O O Zr O O Zr O O Zr O O Zr O O Zr O O Zr O O Zr O O Zr O O Zr O O Zr O O Zr O O Zr O O Zr O O Zr O O Zr O O Zr O O Zr O O Zr O O Zr O O Zr O O Zr O O Zr O O Zr O O Ba In O O Ba O O In Ba O O Ba In O O Ba O O In Ba O O Ba In O O Ba O O In Ba O O Ba In O O Ba O O In Ba O O Ba In O O Ba O O In Ba O O Ba In O O Ba O O In Ba O O Ba In O O Ba O O In Ba O O Ba In O O Ba O O In Ba O O Ba In O O Ba O O In Ba O O Ba In O O Ba O O In Ba O O Ba In O O Ba O O In Ba O O Ba In O O Ba O O In Ba O", "substrate_atoms": 105, "positions_from_the_learned_potential_A": [[-1.82, 3.6, 6.65], [-1.81, 5.4, 7.6], [-3.61, 5.4, 8.53], [-1.81, 3.6, 9.27], [-3.61, 3.6, 10.24], [-3.6, 5.4, 11.24], [-1.8, 3.6, 11.85], [-1.8, 5.39, 12.86], [-3.6, 5.39, 13.9], [-1.8, 3.6, 14.42], [-3.6, 3.6, 15.46], [-3.6, 5.39, 16.5], [-1.8, 3.6, 17.02], [-1.8, 5.39, 18.06], [-3.61, 5.42, 19.06], [-1.77, 3.64, 19.65], [-3.59, 3.58, 20.67], [-3.7, 5.45, 21.62], [-1.92, 3.58, 22.26], [-1.8, 5.41, 23.12], [-3.39, 5.52, 24.28], [-1.82, 7.2, 6.65], [-1.81, 9.0, 7.6], [-3.61, 9.0, 8.53], [-1.81, 7.2, 9.27], [-3.61, 7.19, 10.24], [-3.6, 8.99, 11.24], [-1.8, 7.19, 11.85], [-1.8, 8.99, 12.86], [-3.6, 8.99, 13.9], [-1.8, 7.19, 14.42], [-3.6, 7.19, 15.46], [-3.6, 8.99, 16.5], [-1.8, 7.19, 17.02], [-1.8, 8.99, 18.06], [-3.61, 8.97, 19.05], [-1.81, 7.23, 19.56], [-3.56, 7.24, 20.61], [-3.6, 9.01, 21.61], [-1.84, 7.19, 22.13], [-1.92, 8.96, 23.11], [-3.39, 8.8, 24.39], [-5.41, 3.6, 6.65], [-5.41, 5.4, 7.6], [-0.02, 1.81, 8.53], [-5.41, 3.6, 9.27], [3.58, 7.19, 10.24], [-0.01, 1.8, 11.24], [-5.4, 3.6, 11.85], [-5.39, 5.39, 12.86], [0.0, 1.8, 13.9], [-5.39, 3.6, 14.42], [0.0, 0.0, 15.46], [0.0, 1.8, 16.5], [-5.39, 3.6, 17.02], [-5.39, 5.39, 18.06], [0.0, 1.81, 19.14], [-5.39, 3.59, 19.62], [-7.12, 3.63, 20.71], [-0.05, 1.76, 21.88], [-5.34, 3.58, 22.21], [-5.24, 5.34, 23.35], [-5.9, 4.76, 25.01], [1.78, 3.6, 6.65], [1.78, 5.4, 7.6], [-0.02, 5.4, 8.53], [1.78, 3.6, 9.27], [-0.02, 3.6, 10.24], [-0.01, 5.4, 11.24], [1.8, 3.6, 11.85], [1.8, 5.39, 12.86], [0.0, 5.39, 13.9], [-5.39, 7.19, 14.42], [0.0, 3.6, 15.46], [0.0, 5.39, 16.5], [-5.39, 7.19, 17.02], [1.8, 5.39, 18.06], [0.01, 5.51, 19.04], [1.74, 3.62, 19.8], [-0.06, 3.53, 20.8], [-0.11, 5.38, 21.62], [1.58, 3.69, 22.96], [1.72, 5.35, 24.13], [-0.35, 5.51, 24.43], [1.78, 7.2, 6.65], [-1.81, 1.8, 7.6], [-3.61, 1.81, 8.53], [1.78, 7.2, 9.27], [-0.02, 7.19, 10.24], [-0.01, 8.99, 11.24], [1.8, 7.19, 11.85], [-1.8, 1.8, 12.86], [-3.6, 1.8, 13.9], [1.8, 7.19, 14.42], [0.0, 7.19, 15.46], [-3.6, 1.8, 16.5], [1.8, 7.19, 17.02], [-1.8, 1.8, 18.06], [-3.58, 1.84, 19.07], [1.82, 7.23, 19.81], [-0.06, 7.13, 20.62], [0.03, 8.92, 21.64], [1.82, 7.06, 23.1], [-2.08, 1.82, 23.42], [-0.36, 8.88, 24.32], [-0.06, 1.76, 58.15], [0.84, 8.05, 57.86], [-0.06, 1.76, 56.06], [2.64, 7.15, 55.6], [-1.86, 2.65, 55.6], [0.84, 8.05, 53.75], [2.64, 7.15, 51.89], [-1.85, 2.65, 51.89], [-0.06, 1.75, 51.43], [0.84, 8.05, 49.64], [-0.06, 1.75, 49.32], [0.84, 8.05, 47.03], [-0.06, 1.75, 46.7], [-4.55, 6.25, 44.91], [-1.85, 2.65, 44.45], [2.64, 7.15, 44.45], [-0.06, 1.75, 42.6], [-1.86, 2.65, 40.75], [2.64, 7.15, 40.75], [0.84, 8.05, 40.29], [-0.06, 1.75, 38.5], [-4.55, 6.25, 38.17], [-0.06, 1.75, 35.89], [0.84, 8.05, 35.56], [-0.06, 1.75, 33.77], [2.64, 7.15, 33.31], [-1.85, 2.65, 33.31], [0.84, 8.0, 31.44], [2.69, 7.29, 28.09], [-1.73, 2.6, 29.84], [-0.06, 1.75, 28.95], [-4.31, 6.16, 26.69], [-1.41, 2.37, 25.1], [1.74, 5.35, 58.15], [-0.95, 4.45, 57.86], [1.74, 5.35, 56.06], [0.84, 3.55, 55.6], [-0.06, 6.25, 55.6], [-0.96, 4.45, 53.75], [0.84, 3.55, 51.89], [-0.06, 6.25, 51.89], [1.74, 5.35, 51.43], [-0.96, 4.45, 49.64], [1.74, 5.35, 49.32], [-0.96, 4.45, 47.03], [1.74, 5.35, 46.7], [-2.75, 9.84, 44.91], [-0.06, 6.25, 44.45], [0.84, 3.55, 44.45], [1.74, 5.35, 42.6], [-0.06, 6.25, 40.75], [0.84, 3.55, 40.75], [-0.96, 4.45, 40.29], [1.74, 5.35, 38.5], [-2.75, 9.84, 38.17], [1.74, 5.35, 35.89], [-0.96, 4.45, 35.56], [1.74, 5.35, 33.77], [0.84, 3.55, 33.31], [-0.06, 6.25, 33.31], [-0.92, 4.48, 31.43], [0.8, 3.41, 28.11], [0.12, 6.17, 29.48], [1.74, 5.35, 28.47], [-2.62, 9.89, 26.59], [1.74, 5.33, 26.2], [-3.65, 3.56, 58.15], [-2.75, 9.85, 57.86], [-3.65, 3.55, 56.06], [-0.95, 8.95, 55.6], [-5.45, 4.45, 55.6], [-2.76, 9.84, 53.75], [-0.96, 8.94, 51.89], [-5.45, 4.45, 51.89], [-3.65, 3.55, 51.43], [-2.75, 9.84, 49.64], [-3.65, 3.55, 49.32], [-2.76, 9.84, 47.03], [-3.65, 3.55, 46.7], [-0.96, 4.45, 44.91], [-5.45, 4.45, 44.45], [-0.96, 8.94, 44.45], [-3.65, 3.55, 42.6], [-5.45, 4.45, 40.75], [-0.96, 8.94, 40.75], [-2.75, 9.84, 40.29], [-3.65, 3.55, 38.5], [-0.96, 4.45, 38.17], [-3.65, 3.55, 35.89], [-2.75, 9.84, 35.56], [-3.65, 3.55, 33.77], [-0.96, 8.94, 33.31], [-5.45, 4.45, 33.31], [-2.78, 9.81, 31.46], [-0.96, 8.92, 29.83], [-5.59, 4.51, 29.87], [-3.67, 3.56, 29.26], [-1.1, 4.44, 26.65], [-3.67, 3.57, 27.23], [-1.85, 7.15, 58.15], [-4.55, 6.25, 57.86], [-1.85, 7.15, 56.06], [-2.75, 5.35, 55.6], [-3.65, 8.05, 55.6], [-4.55, 6.25, 53.75], [-2.75, 5.35, 51.89], [-3.65, 8.05, 51.89], [-1.86, 7.15, 51.43], [-4.55, 6.25, 49.64], [-1.86, 7.14, 49.32], [-4.55, 6.25, 47.03], [-1.86, 7.15, 46.7], [0.84, 8.05, 44.91], [-3.65, 8.05, 44.45], [-2.75, 5.35, 44.45], [-1.86, 7.15, 42.6], [-3.65, 8.05, 40.75], [-2.75, 5.35, 40.75], [-4.55, 6.25, 40.29], [-1.86, 7.15, 38.5], [0.84, 8.04, 38.17], [-1.86, 7.15, 35.89], [-4.55, 6.25, 35.56], [-1.85, 7.15, 33.77], [-2.75, 5.35, 33.31], [-3.65, 8.05, 33.31], [-4.55, 6.3, 31.45], [-2.75, 5.39, 29.84], [-3.86, 8.15, 29.55], [-1.88, 7.16, 29.11], [0.57, 8.17, 26.74], [-1.88, 7.17, 27.07]], "relaxed_positions_A": [[-1.82, 3.6, 6.65], [-1.81, 5.4, 7.6], [-3.61, 5.4, 8.53], [-1.81, 3.6, 9.27], [-3.61, 3.6, 10.24], [-3.6, 5.4, 11.24], [-1.8, 3.6, 11.85], [-1.8, 5.39, 12.86], [-3.6, 5.39, 13.9], [-1.8, 3.6, 14.42], [-3.6, 3.6, 15.46], [-3.6, 5.39, 16.5], [-1.8, 3.6, 17.02], [-1.8, 5.39, 18.06], [-3.61, 5.4, 19.06], [-1.77, 3.62, 19.63], [-3.59, 3.57, 20.66], [-3.68, 5.44, 21.62], [-1.9, 3.59, 22.24], [-1.78, 5.41, 23.13], [-3.37, 5.49, 24.29], [-1.82, 7.2, 6.65], [-1.81, 9.0, 7.6], [-3.61, 9.0, 8.53], [-1.81, 7.2, 9.27], [-3.61, 7.19, 10.24], [-3.6, 8.99, 11.24], [-1.8, 7.19, 11.85], [-1.8, 8.99, 12.86], [-3.6, 8.99, 13.9], [-1.8, 7.19, 14.42], [-3.6, 7.19, 15.46], [-3.6, 8.99, 16.5], [-1.8, 7.19, 17.02], [-1.8, 8.99, 18.06], [-3.61, 8.96, 19.06], [-1.81, 7.21, 19.56], [-3.56, 7.25, 20.62], [-3.6, 9.01, 21.62], [-1.83, 7.2, 22.14], [-1.92, 8.97, 23.13], [-3.38, 8.77, 24.41], [-5.41, 3.6, 6.65], [-5.41, 5.4, 7.6], [-0.02, 1.81, 8.53], [-5.41, 3.6, 9.27], [3.58, 7.19, 10.24], [-0.01, 1.8, 11.24], [-5.4, 3.6, 11.85], [-5.39, 5.39, 12.86], [0.0, 1.8, 13.9], [-5.39, 3.6, 14.42], [0.0, 0.0, 15.46], [0.0, 1.8, 16.5], [-5.39, 3.6, 17.02], [-5.39, 5.39, 18.06], [0.0, 1.79, 19.13], [-5.39, 3.58, 19.6], [-7.11, 3.63, 20.71], [-0.04, 1.76, 21.86], [-5.33, 3.57, 22.19], [-5.22, 5.32, 23.34], [-5.9, 4.7, 24.99], [1.78, 3.6, 6.65], [1.78, 5.4, 7.6], [-0.02, 5.4, 8.53], [1.78, 3.6, 9.27], [-0.02, 3.6, 10.24], [-0.01, 5.4, 11.24], [1.8, 3.6, 11.85], [1.8, 5.39, 12.86], [0.0, 5.39, 13.9], [-5.39, 7.19, 14.42], [0.0, 3.6, 15.46], [0.0, 5.39, 16.5], [-5.39, 7.19, 17.02], [1.8, 5.39, 18.06], [0.01, 5.47, 19.05], [1.75, 3.6, 19.8], [-0.07, 3.54, 20.79], [-0.08, 5.38, 21.62], [1.59, 3.68, 23.0], [1.74, 5.35, 24.15], [-0.34, 5.53, 24.43], [1.78, 7.2, 6.65], [-1.81, 1.8, 7.6], [-3.61, 1.81, 8.53], [1.78, 7.2, 9.27], [-0.02, 7.19, 10.24], [-0.01, 8.99, 11.24], [1.8, 7.19, 11.85], [-1.8, 1.8, 12.86], [-3.6, 1.8, 13.9], [1.8, 7.19, 14.42], [0.0, 7.19, 15.46], [-3.6, 1.8, 16.5], [1.8, 7.19, 17.02], [-1.8, 1.8, 18.06], [-3.58, 1.81, 19.07], [1.82, 7.2, 19.8], [-0.06, 7.13, 20.62], [0.05, 8.92, 21.63], [1.85, 7.06, 23.14], [-2.06, 1.83, 23.4], [-0.33, 8.9, 24.3], [-0.07, 1.76, 58.11], [0.83, 8.05, 57.82], [-0.07, 1.76, 56.03], [2.63, 7.15, 55.56], [-1.87, 2.66, 55.56], [0.83, 8.05, 53.71], [2.63, 7.15, 51.86], [-1.86, 2.66, 51.85], [-0.07, 1.76, 51.39], [0.83, 8.05, 49.6], [-0.07, 1.76, 49.28], [0.83, 8.05, 46.99], [-0.07, 1.76, 46.67], [-4.56, 6.25, 44.88], [-1.86, 2.66, 44.42], [2.63, 7.15, 44.42], [-0.07, 1.76, 42.56], [-1.87, 2.66, 40.71], [2.63, 7.15, 40.71], [0.83, 8.05, 40.25], [-0.07, 1.76, 38.46], [-4.56, 6.25, 38.14], [-0.07, 1.76, 35.85], [0.83, 8.05, 35.52], [-0.07, 1.76, 33.73], [2.63, 7.15, 33.27], [-1.86, 2.66, 33.27], [0.84, 8.0, 31.42], [2.68, 7.3, 28.07], [-1.73, 2.6, 29.83], [-0.07, 1.76, 28.93], [-4.32, 6.14, 26.69], [-1.4, 2.41, 25.07], [1.73, 5.36, 58.11], [-0.96, 4.46, 57.82], [1.73, 5.36, 56.03], [0.83, 3.56, 55.56], [-0.07, 6.25, 55.56], [-0.97, 4.45, 53.71], [0.83, 3.56, 51.86], [-0.07, 6.25, 51.85], [1.73, 5.35, 51.39], [-0.97, 4.46, 49.6], [1.73, 5.35, 49.28], [-0.97, 4.45, 46.99], [1.73, 5.35, 46.67], [-2.76, 9.85, 44.88], [-0.07, 6.25, 44.42], [0.83, 3.56, 44.42], [1.73, 5.35, 42.56], [-0.07, 6.25, 40.71], [0.83, 3.56, 40.71], [-0.97, 4.45, 40.25], [1.73, 5.35, 38.46], [-2.76, 9.85, 38.14], [1.73, 5.35, 35.85], [-0.97, 4.46, 35.52], [1.73, 5.35, 33.73], [0.83, 3.56, 33.27], [-0.07, 6.25, 33.27], [-0.92, 4.49, 31.42], [0.79, 3.4, 28.08], [0.12, 6.16, 29.48], [1.74, 5.35, 28.46], [-2.61, 9.86, 26.62], [1.75, 5.34, 26.22], [-3.66, 3.56, 58.11], [-2.76, 9.85, 57.82], [-3.66, 3.56, 56.03], [-0.96, 8.95, 55.56], [-5.46, 4.45, 55.56], [-2.77, 9.85, 53.71], [-0.97, 8.95, 51.86], [-5.46, 4.45, 51.85], [-3.66, 3.56, 51.39], [-2.76, 9.85, 49.6], [-3.66, 3.55, 49.28], [-2.77, 9.85, 46.99], [-3.66, 3.56, 46.67], [-0.97, 4.45, 44.88], [-5.46, 4.45, 44.42], [-0.97, 8.95, 44.42], [-3.66, 3.56, 42.56], [-5.46, 4.45, 40.71], [-0.97, 8.95, 40.71], [-2.76, 9.85, 40.25], [-3.66, 3.56, 38.46], [-0.97, 4.45, 38.14], [-3.66, 3.56, 35.85], [-2.76, 9.85, 35.52], [-3.66, 3.56, 33.73], [-0.97, 8.95, 33.27], [-5.46, 4.45, 33.27], [-2.81, 9.82, 31.43], [-0.97, 8.92, 29.81], [-5.6, 4.51, 29.83], [-3.67, 3.56, 29.25], [-1.12, 4.46, 26.65], [-3.67, 3.56, 27.22], [-1.86, 7.16, 58.11], [-4.56, 6.26, 57.82], [-1.86, 7.16, 56.03], [-2.76, 5.36, 55.56], [-3.66, 8.05, 55.56], [-4.56, 6.25, 53.71], [-2.76, 5.35, 51.86], [-3.66, 8.05, 51.85], [-1.87, 7.15, 51.39], [-4.56, 6.25, 49.6], [-1.87, 7.15, 49.28], [-4.56, 6.25, 46.99], [-1.87, 7.15, 46.67], [0.83, 8.05, 44.88], [-3.66, 8.05, 44.42], [-2.76, 5.35, 44.42], [-1.87, 7.15, 42.56], [-3.66, 8.05, 40.71], [-2.76, 5.35, 40.71], [-4.56, 6.25, 40.25], [-1.87, 7.15, 38.46], [0.83, 8.05, 38.14], [-1.87, 7.15, 35.85], [-4.56, 6.25, 35.52], [-1.86, 7.15, 33.73], [-2.76, 5.35, 33.27], [-3.66, 8.05, 33.27], [-4.57, 6.31, 31.43], [-2.76, 5.38, 29.81], [-3.85, 8.15, 29.51], [-1.87, 7.16, 29.09], [0.59, 8.16, 26.7], [-1.87, 7.16, 27.06]], "largest_force_eV_per_A": 0.016}, "notes_on_the_results": {"warnings": ["In the slab of Ba₃In₂O₆, the elements' potentials have shifted from the bulk's by amounts that differ by 0.33 eV, and their mean places its edges.", "The joined cell has rearranged, moving an atom of O in ZrO₂ by 1.6 Å and an atom of O in Ba₃In₂O₆ by 2.4 Å, and another search could end elsewhere.", "The crystals have begun to react or mix, and the values include that. These atoms have lost at least half of their shortest bonds to their own crystal, and are bonded to the other: 1 O of ZrO₂ (from Zr to Ba) and 1 O of Ba₃In₂O₆ (from In to Zr)."]}, "run_times": ["structure search with the learned potential PET-MAD and D3 (237 atoms): 1,098 s on 16 vCPUs (AMD EPYC).", "r²SCAN+rVV10 potentials and edges of a bulk crystal in our DFT code, 2 runs (6 to 11 atoms): 4 to 12 s each on 16 vCPUs (AMD EPYC).", "HSE06 band edges of a bulk crystal in our DFT code, 2 runs (6 to 11 atoms): 6 to 8 s each on 16 vCPUs (AMD EPYC).", "r²SCAN+rVV10 relaxation of a slab in our DFT code, 3 runs (105 to 237 atoms): 35 to 614 s each on 16 vCPUs (AMD EPYC, Intel Xeon).", "r²SCAN+rVV10 single point of a slab in our DFT code (237 atoms): 247 s on 60 vCPUs (AMD EPYC).", "r²SCAN+rVV10 single point of a slab in our DFT code, 2 runs (105 to 132 atoms): 121 to 158 s each on 16 vCPUs (Intel Xeon)."]}